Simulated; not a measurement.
{"material": "Pm-3m Ba₃SnO(110) on I-42d ZnSnP₂(110)", "family": "metals on semiconductors and insulators", "design": {"substrate": "ZnSnP2", "film": "Ba3SnO", "fit": 1}, "method": "One abrupt interface between two stoichiometric slabs in vacuum, at 0 K, with the film strained to the substrate. Indices are on the axes of each space group's standard setting. Each crystal was relaxed beforehand in r²SCAN+rVV10 in VASP. The learned potential PET-MAD ranked its faces and endings, and with D3 chose the arrangement, and but for magnetic metals and some other magnets set the film's thinning and inner displacements and each slab's far face, which DFT holds as they are. r²SCAN+rVV10 in our DFT code (PAW, 480 eV, dipole correction) relaxed up to 6 Å on each side of the interface, and the same atoms of each slab alone, for up to three pairs of endings. The values are those of the pair with the highest work of separation less the cost of its two cuts, which is the potential's less what the bare slabs gain in DFT. Band edges are those of the unstrained bulk crystals in HSE06, plus any spin–orbit shift from r²SCAN in VASP, lined up by the atoms' potentials in each slab's middle, and followed to the interface along any field there.", "check_against_measurements": {"summary": "The barriers were compared with published measurements on 249 pairs, whatever face was measured and with a pair's two barriers related by its measured gap, and were 0.45 eV off for electrons and 0.53 for holes (root mean square), with the largest misses on wide gaps. Their differences between two substrates under one metal beat predicting none, though for electrons only narrowly without the gaps of over 5 eV, but those between two metals on one substrate didn't: they were 0.44 eV off against 0.38, though 70% of those measured at 0.2 eV or more had the right sign. The works were compared with those of 62 pairs, mostly from liquid drops on ceramics or glass and then raised by 28% (the median by which the solid metals' calculated surface energies exceed their liquids' measured surface tensions), and were 0.76 J/m² too high on average, most of all on nitrides, SiC and diamond, and their differences were worse than predicting none (1.04 against 0.54 J/m²). The dipole is unchecked. Where two metals' barriers were calculated to differ by 0.65 eV or more, the measured difference was typically a third of that, so a ranking of metals is the calculation's, and may not hold in real contacts. The 25 electron barriers that were calculated at 0.6 eV or less, with 1.5 eV or more for holes, were 0.5 eV too low on average. About a fifth of the library was added after this comparison: most of its magnets, ordered alloys and semimetals, every crystal of over 24 atoms, and those with Pr, Nd or a noble gas. Eleven electron barriers with those metals, seven of them Cr's, were then 0.77 eV off, or 0.43 without Cr on BN, which was 2.2 eV too low. Three more were stopped unfinished.", "properties": {"electron barrier": {"bar": "missed, with an error in a change of substrate of 0.63 eV, against a bar of 0.40 and 1.31 for predicting no change", "least_change_taken_as_resolved": "0.65 eV"}, "hole barrier": {"bar": "missed, with an error in a change of substrate of 0.80 eV, against a bar of 0.40 and 1.71 for predicting no change", "least_change_taken_as_resolved": "0.8 eV"}}, "failed": {"a barrier's change between two metals on one substrate": "an error of 0.44 eV, against a bar of 0.40 and 0.38 for predicting no change", "work of separation": "an error in a change of 1.04 J/m², against a bar of 0.45 and 0.54 for predicting no change"}}, "known_limit": "Against measurements of liquid metals on crystals with a gap, this method's works of separation did worse than predicting no change. They are those of ideal, clean faces, and can be many times the measured ones, above all on diamond, SiC and nitrides. Our DFT code often warns that a k-mesh, which is shifted off Γ, lacks the crystal's symmetry. For 107 bulk crystals with that warning, the HSE06 gaps were within 0.1 eV of VASP's. Its effect on the slabs is untested.", "warnings": ["Nothing tests how far the two crystals would react in time, or whether this interface could be grown. Other faces, endings or oxygen contents can give very different values."], "caution": "Some of these results are doubtful; see the notes after them.", "substrate": {"formula": "ZnSnP2", "space_group": "I-42d", "lattice_lengths_A": [5.631, 5.631, 11.285], "face": "(110)", "cells_in_the_ending": 1, "outer_planes_before_relaxing": "ZnSnP₂, ZnSnP₂ at 2.1 Å", "on_the_relaxed_bare_face": "each element's outermost atom lies at a depth of 0.0 Å for P, 0.6 Å for Sn and 0.7 Å for Zn", "hse06_gap_eV": 1.72, "r2scan_rvv10_gap_without_spin_orbit_coupling_eV": 1.29, "spin_orbit_coupling_included": true, "bare_ionisation_energy_eV": 5.61, "bare_electron_affinity_eV": 3.9}, "film": {"formula": "Ba3SnO", "space_group": "Pm-3m", "lattice_lengths_A": [5.438, 5.438, 5.438], "face": "(110)", "cells_in_the_ending": 1, "outer_planes_before_relaxing": "Ba, BaSnO at 1.9 Å (the cut goes through a plane of Ba₂, and leaves it partly filled, with Ba)", "on_the_relaxed_bare_face": "each element's outermost atom lies at a depth of 0.0 Å for Ba, 1.4 Å for O and 1.7 Å for Sn", "note": "The lattice lengths are the unstrained crystal's, and the bare levels the strained film's.", "bare_work_function_eV": 1.71}, "fit": "2 cells of Ba₃SnO(110) on 2 of ZnSnP₂(110), with [1-10] along [1-10], in 89.9 Å² and 126 atoms; the film is strained by +3.8% and +3.5% in the plane and −1.8% along its normal", "values": {"electron_barrier_eV": 0.59, "hole_barrier_eV": 1.13, "work_of_separation_J_per_m2": 1.27, "shortest_distance_across_A": 2.83, "interface_dipole_eV": -2.77}, "standard_errors": {"electron_barrier_eV": 0.25, "hole_barrier_eV": 0.25, "interface_dipole_eV": 0.25}, "definitions": {"electron_barrier_eV": "The substrate's conduction edge less the Fermi level.", "hole_barrier_eV": "The Fermi level less the substrate's valence edge.", "work_of_separation_J_per_m2": "The energy to part the interface into two relaxed slabs, with the film still strained.", "shortest_distance_across_A": "The shortest distance between an atom of the substrate and one of the film.", "interface_dipole_eV": "How far joining raises the film's levels against the substrate's, from where a common vacuum level puts them.", "standard_errors": "Rough allowances for tied endings, a field in a slab, charge in r²SCAN's bands or a semimetal's gap on the k-mesh. They aren't statistical, and leave out the method's own error."}, "search": ["the learned potential PET-MAD, with D3's dispersion, relaxed 32 placings, and has a work of separation of 1.27 J/m² for this one", "ZnSnP₂ ends, before relaxing and in one cell of its face, in ZnSnP₂, ZnSnP₂ at 2.1 Å", "Ba₃SnO ends, before relaxing and in one cell of its face, in Ba, BaSnO at 1.9 Å (the cut goes through a plane of Ba₂, and leaves it partly filled, with Ba)"], "other_endings": [], "bonding": "shortest distance across 2.83 Å (Sn–P, the film's atom first); contacts within 1.17 times their covalent radii and 0.7 Å of both atoms' shortest: Sn–P 1.1 per nm² at 2.83 Å, Sn–Sn 1.1 per nm² at 3.11 Å, Ba–P 10.0 per nm² at 3.12–3.66 Å, Ba–Zn 4.5 per nm² at 3.16–3.68 Å, Ba–Sn 2.2 per nm² at 3.52–3.76 Å", "structure": {"cell_A": [[4.591, 6.506, 0.0], [-9.221, 6.506, 0.0], [0.0, 0.0, 48.0]], "symbols": "P Zn Sn P P Zn Sn P P Zn Sn P P Zn Sn P P Zn Sn P P Zn Sn P P Zn Sn P P Zn Sn P P Zn Sn P P Zn Sn P P Zn Sn P P Zn Sn P P Zn Sn P P Zn Sn P P Zn Sn P P Zn Sn P P Zn Sn P P Zn Sn P P Zn Sn P P Zn Sn P P Zn Sn P P Zn Sn P P Zn Sn P P Zn Sn P Ba Ba Sn O Ba Ba Ba Sn O Ba Ba Ba Sn O Ba Ba Ba Sn O Ba Ba Ba Sn O Ba Ba Ba Sn O Ba", "substrate_atoms": 96, "positions_from_the_learned_potential_A": [[-3.33, 7.29, 6.89], [-0.83, 3.08, 7.48], [-5.51, 6.22, 7.45], [1.23, 3.89, 6.82], [-4.7, 10.49, 8.97], [2.24, 3.29, 8.92], [-9.19, 6.5, 9.03], [-6.86, 7.43, 9.14], [1.2, 4.12, 10.93], [-5.76, 6.5, 11.06], [-1.16, 3.24, 11.05], [-3.5, 7.24, 11.13], [-6.97, 7.25, 12.95], [0.0, 0.0, 13.03], [2.3, 3.25, 13.03], [-4.57, 10.64, 13.12], [-3.42, 7.39, 14.94], [-1.16, 3.25, 15.02], [-5.77, 6.51, 15.02], [1.09, 4.0, 15.11], [-4.68, 10.5, 16.93], [2.3, 3.25, 17.01], [0.0, 0.0, 17.01], [-6.87, 7.39, 17.1], [1.19, 4.14, 18.92], [-5.77, 6.51, 19.01], [-1.16, 3.25, 19.01], [-3.52, 7.25, 19.09], [-6.97, 7.25, 20.91], [0.0, 0.0, 21.0], [2.3, 3.25, 21.0], [-4.57, 10.64, 21.08], [-3.42, 7.39, 22.9], [-1.16, 3.25, 22.99], [-5.77, 6.51, 22.99], [1.09, 4.0, 23.07], [-4.75, 10.46, 24.83], [2.2, 3.29, 25.08], [-4.64, 12.96, 24.92], [-6.91, 7.41, 25.06], [1.24, 4.1, 27.16], [-5.78, 6.49, 26.91], [-1.13, 3.24, 26.98], [-3.52, 7.25, 26.97], [-6.64, 7.33, 28.98], [-8.59, 6.44, 28.21], [-6.76, 9.84, 29.41], [-4.35, 10.75, 29.01], [-1.02, 0.79, 6.89], [-3.14, 9.59, 7.48], [1.4, 6.22, 7.45], [-1.08, 10.4, 6.82], [-2.38, 3.98, 8.97], [-0.07, 9.8, 8.92], [-2.28, 6.5, 9.03], [0.04, 7.43, 9.14], [-5.71, 4.12, 10.93], [1.15, 6.5, 11.06], [-3.48, 9.75, 11.05], [3.4, 7.24, 11.13], [-0.06, 7.25, 12.95], [-2.31, 6.51, 13.03], [-4.61, 3.25, 13.03], [-2.26, 4.14, 13.12], [-1.1, 0.88, 14.94], [-3.47, 9.76, 15.02], [1.14, 6.51, 15.02], [-1.22, 10.5, 15.11], [-2.36, 4.0, 16.93], [-4.61, 3.25, 17.01], [-2.31, 6.51, 17.01], [0.04, 7.39, 17.1], [-5.71, 4.14, 18.92], [1.14, 6.51, 19.01], [-3.47, 9.76, 19.01], [3.39, 7.25, 19.09], [-0.06, 7.25, 20.91], [-2.31, 6.51, 21.0], [-4.61, 3.25, 21.0], [-2.26, 4.14, 21.08], [-1.1, 0.88, 22.9], [-3.47, 9.76, 22.99], [1.14, 6.51, 22.99], [-1.22, 10.5, 23.07], [-2.32, 3.98, 24.88], [-4.56, 3.23, 24.95], [-2.27, 6.49, 24.92], [0.08, 7.37, 25.14], [-5.67, 4.13, 26.79], [0.98, 6.45, 27.18], [-3.42, 9.82, 26.84], [3.35, 7.22, 27.02], [-0.3, 7.34, 29.27], [-1.98, 6.05, 28.37], [-0.45, 9.98, 29.16], [-2.41, 3.89, 29.04], [2.18, 6.49, 41.18], [-7.95, 6.82, 39.62], [-5.55, 10.21, 39.56], [-1.27, 1.59, 39.68], [0.27, 3.77, 38.12], [2.54, 6.99, 37.54], [-5.68, 10.03, 35.93], [-7.97, 6.78, 35.93], [1.24, 5.15, 35.93], [2.42, 6.69, 33.96], [0.11, 3.32, 33.84], [-7.56, 6.17, 31.73], [-5.83, 10.01, 32.32], [-1.36, 1.91, 32.35], [2.68, 7.24, 30.28], [-2.43, 9.75, 41.18], [-3.34, 3.56, 39.62], [-0.94, 6.96, 39.56], [-5.88, 4.85, 39.68], [-4.34, 7.02, 38.12], [-2.07, 10.24, 37.54], [-1.07, 6.78, 35.93], [-3.36, 3.52, 35.93], [-3.37, 8.4, 35.93], [-2.18, 9.75, 33.8], [-4.78, 6.69, 34.34], [-3.3, 3.83, 32.16], [-0.7, 6.88, 32.01], [-5.58, 5.1, 32.65], [-3.72, 7.93, 30.22]], "relaxed_positions_A": [[-3.33, 7.29, 6.89], [-0.83, 3.08, 7.48], [-5.51, 6.22, 7.45], [1.23, 3.89, 6.82], [-4.7, 10.49, 8.97], [2.24, 3.29, 8.92], [-9.19, 6.5, 9.03], [-6.86, 7.43, 9.14], [1.2, 4.12, 10.93], [-5.76, 6.5, 11.06], [-1.16, 3.24, 11.05], [-3.5, 7.24, 11.13], [-6.97, 7.25, 12.95], [0.0, 0.0, 13.03], [2.3, 3.25, 13.03], [-4.57, 10.64, 13.12], [-3.42, 7.39, 14.94], [-1.16, 3.25, 15.02], [-5.77, 6.51, 15.02], [1.09, 4.0, 15.11], [-4.68, 10.5, 16.93], [2.3, 3.25, 17.01], [0.0, 0.0, 17.01], [-6.87, 7.39, 17.1], [1.19, 4.14, 18.92], [-5.77, 6.51, 19.01], [-1.16, 3.25, 19.01], [-3.52, 7.25, 19.09], [-6.97, 7.25, 20.91], [0.0, 0.0, 21.0], [2.3, 3.25, 21.0], [-4.57, 10.64, 21.08], [-3.42, 7.39, 22.9], [-1.16, 3.25, 22.99], [-5.77, 6.51, 22.99], [1.09, 4.0, 23.07], [-4.74, 10.45, 24.85], [2.21, 3.29, 25.08], [-4.65, 12.95, 24.93], [-6.91, 7.41, 25.06], [1.23, 4.11, 27.12], [-5.8, 6.5, 26.93], [-1.13, 3.22, 27.02], [-3.54, 7.25, 26.98], [-6.66, 7.32, 29.01], [-8.6, 6.41, 28.26], [-6.8, 9.84, 29.38], [-4.36, 10.72, 29.05], [-1.02, 0.79, 6.89], [-3.14, 9.59, 7.48], [1.4, 6.22, 7.45], [-1.08, 10.4, 6.82], [-2.38, 3.98, 8.97], [-0.07, 9.8, 8.92], [-2.28, 6.5, 9.03], [0.04, 7.43, 9.14], [-5.71, 4.12, 10.93], [1.15, 6.5, 11.06], [-3.48, 9.75, 11.05], [3.4, 7.24, 11.13], [-0.06, 7.25, 12.95], [-2.31, 6.51, 13.03], [-4.61, 3.25, 13.03], [-2.26, 4.14, 13.12], [-1.1, 0.88, 14.94], [-3.47, 9.76, 15.02], [1.14, 6.51, 15.02], [-1.22, 10.5, 15.11], [-2.36, 4.0, 16.93], [-4.61, 3.25, 17.01], [-2.31, 6.51, 17.01], [0.04, 7.39, 17.1], [-5.71, 4.14, 18.92], [1.14, 6.51, 19.01], [-3.47, 9.76, 19.01], [3.39, 7.25, 19.09], [-0.06, 7.25, 20.91], [-2.31, 6.51, 21.0], [-4.61, 3.25, 21.0], [-2.26, 4.14, 21.08], [-1.1, 0.88, 22.9], [-3.47, 9.76, 22.99], [1.14, 6.51, 22.99], [-1.22, 10.5, 23.07], [-2.31, 3.97, 24.9], [-4.56, 3.24, 24.95], [-2.28, 6.48, 24.94], [0.07, 7.38, 25.13], [-5.64, 4.14, 26.79], [0.96, 6.45, 27.18], [-3.4, 9.83, 26.88], [3.35, 7.2, 27.04], [-0.3, 7.29, 29.27], [-2.0, 6.04, 28.36], [-0.44, 9.93, 29.17], [-2.41, 3.88, 29.08], [2.22, 6.5, 41.17], [-7.91, 6.82, 39.61], [-5.52, 10.22, 39.55], [-1.24, 1.6, 39.67], [0.3, 3.78, 38.11], [2.58, 7.0, 37.53], [-5.64, 10.04, 35.92], [-7.93, 6.78, 35.92], [1.28, 5.16, 35.92], [2.45, 6.73, 34.01], [0.16, 3.36, 33.78], [-7.57, 6.21, 31.78], [-5.8, 10.04, 32.32], [-1.3, 1.87, 32.33], [2.66, 7.14, 30.31], [-2.39, 9.75, 41.17], [-3.3, 3.57, 39.61], [-0.91, 6.96, 39.55], [-5.85, 4.86, 39.67], [-4.31, 7.03, 38.11], [-2.03, 10.25, 37.53], [-1.03, 6.78, 35.92], [-3.32, 3.53, 35.92], [-3.33, 8.41, 35.92], [-2.1, 9.79, 33.83], [-4.72, 6.73, 34.33], [-3.26, 3.79, 32.19], [-0.69, 6.87, 32.04], [-5.54, 5.15, 32.64], [-3.71, 7.88, 30.27]], "largest_force_eV_per_A": 0.021}, "notes_on_the_results": {"warnings": ["Ba₃SnO has few states at its Fermi level, which its faces, strain or doping can therefore move, and it's calculated without spin–orbit coupling. On this k-mesh its slab shows a gap of 0.50 eV, within which that level is unsure, and the standard errors allow half of it.", "The joined cell has rearranged, moving an atom of Ba in Ba₃SnO by 2.6 Å, and another search could end elsewhere.", "The crystals have begun to react or mix, and the values include that. These atoms have lost at least half of their shortest bonds to their own crystal, and are bonded to the other: 2 Ba of Ba₃SnO (from O to P).", "Alone, the slab of Ba₃SnO has rearranged, moving an atom of Ba by 3.6 Å. Its bare levels are that slab's, and the work is measured against it.", "In the joined cell, through much of the slab of Ba₃SnO, some distances between neighbours have changed by about 0.3 Å beyond any strain, so it may no longer have the structure that is named."]}, "run_times": ["structure search with the learned potential PET-MAD and D3 (126 atoms): 282 s on 16 vCPUs (AMD EPYC).", "r²SCAN+rVV10 potentials and edges of a bulk crystal in our DFT code (8 atoms): 7 s on 16 vCPUs (AMD EPYC).", "HSE06 band edges of a bulk crystal in our DFT code (8 atoms): 9 s on 16 vCPUs (AMD EPYC).", "r²SCAN+rVV10 relaxation of a slab in our DFT code, 2 runs (96 to 126 atoms): 91 to 260 s each on 16 vCPUs (Intel Xeon).", "r²SCAN+rVV10 single point of a slab in our DFT code, 2 runs (96 to 126 atoms): 176 to 497 s each on 60 vCPUs (Intel Xeon).", "r²SCAN+rVV10 relaxation of a slab in our DFT code (30 atoms): 112 s on 16 vCPUs (Intel Xeon).", "r²SCAN+rVV10 single point of a slab in our DFT code (30 atoms): 274 s on 16 vCPUs (Intel Xeon)."]}